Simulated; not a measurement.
{"material": "F-43m InSb(110) on Pnma YF₃(111)", "family": "junctions of semiconductors and insulators", "design": {"substrate": "YF3", "film": "InSb", "fit": 1}, "method": "One abrupt interface between two stoichiometric slabs in vacuum, at 0 K, with the film strained to the substrate. Indices are on the axes of each space group's standard setting. Each crystal was relaxed beforehand in r²SCAN+rVV10 in VASP. The learned potential PET-MAD ranked its faces and endings, and with D3 chose the arrangement, and but for magnetic metals and some other magnets set the film's thinning and inner displacements and each slab's far face, which DFT holds as they are. r²SCAN+rVV10 in our DFT code (PAW, 480 eV, dipole correction) relaxed up to 6 Å on each side of the interface, and the same atoms of each slab alone, for up to three pairs of endings. The values are those of the pair with the highest work of separation less the cost of its two cuts, which is the potential's less what the bare slabs gain in DFT. Band edges are those of the unstrained bulk crystals in HSE06, plus any spin–orbit shift from r²SCAN in VASP, lined up by the atoms' potentials in each slab's middle, and followed to the interface along any field there.", "check_against_measurements": {"summary": "The valence offsets were compared with published measurements on 103 pairs, whatever face was measured, and the conduction offsets on 40, many of them derived from measured gaps. They were 0.91 and 0.93 eV off (root mean square). Half of the valence offsets were within 0.38 eV, but 19 missed by over 1 eV, and the worst by 3.9 eV. Sorted afterwards, those with a face that is said to be made neutral by a partly filled plane, or with a warning of a field, did no better than predicting no change, and those with a gap of over 6 eV were about 1.2 eV off. The work and the dipole are unchecked. About a fifth of the library was added after this comparison: most of its magnets, ordered alloys and semimetals, every crystal of over 24 atoms, and those with Pr, Nd or a noble gas.", "properties": {"valence offset": {"bar": "missed, with a mean error in a change of 0.92 eV, against a bar of 0.35 and 1.76 for predicting no change", "least_change_taken_as_resolved": "0.95 eV"}, "conduction offset": {"bar": "missed, with a mean error in a change of 0.70 eV, against a bar of 0.35 and 1.42 for predicting no change", "least_change_taken_as_resolved": "0.95 eV"}}}, "known_limit": "Our DFT code often warns that a k-mesh, which is shifted off Γ, lacks the crystal's symmetry. For 107 bulk crystals with that warning, the HSE06 gaps were within 0.1 eV of VASP's. Its effect on the slabs is untested.", "warnings": ["Nothing tests how far the two crystals would react in time, or whether this interface could be grown. Other faces, endings or oxygen contents can give very different values."], "caution": "Some of these results are doubtful; see the notes after them.", "substrate": {"formula": "YF3", "space_group": "Pnma", "lattice_lengths_A": [6.37, 6.835, 4.34], "face": "(111)", "cells_in_the_ending": 1, "outer_planes_before_relaxing": "F, F₃ at 0.5 Å, YF₂ at 1.1 Å, Y at 1.4 Å (the cut goes through a plane of F₂, and leaves it partly filled, with F)", "on_the_relaxed_bare_face": "each element's outermost atom lies at a depth of 0.0 Å for F and 1.0 Å for Y", "hse06_gap_eV": 10.31, "r2scan_rvv10_gap_without_spin_orbit_coupling_eV": 8.72, "spin_orbit_coupling_included": true, "bare_ionisation_energy_eV": 10.42, "bare_electron_affinity_eV": 0.11}, "film": {"formula": "InSb", "space_group": "F-43m", "lattice_lengths_A": [6.528, 6.528, 6.528], "face": "(110)", "cells_in_the_ending": 1, "outer_planes_before_relaxing": "InSb, InSb at 2.3 Å", "on_the_relaxed_bare_face": "each element's outermost atom lies at a depth of 0.0 Å for Sb and 0.8 Å for In", "note": "The lattice lengths are the unstrained crystal's, and the bare levels the strained film's.", "hse06_gap_eV": 0.09, "r2scan_rvv10_gap_without_spin_orbit_coupling_eV": 0.09, "spin_orbit_coupling_included": true, "bare_ionisation_energy_eV": 4.57, "bare_electron_affinity_eV": 4.48}, "fit": "2 cells of InSb(110) on 1 of YF₃(111), with [1-12] along [10-1], in 59.5 Å² and 136 atoms; the film is strained by +2.5% and −3.7% in the plane and +0.9% along its normal", "values": {"valence_offset_eV": 5.91, "conduction_offset_eV": -4.32, "work_of_separation_J_per_m2": 0.48, "shortest_distance_across_A": 2.42, "interface_dipole_eV": 0.06, "alignment": "straddling (type I), with the lower conduction edge in InSb and the higher valence edge in InSb"}, "standard_errors": {}, "definitions": {"valence_offset_eV": "The film's valence edge less the substrate's.", "conduction_offset_eV": "The film's conduction edge less the substrate's.", "work_of_separation_J_per_m2": "The energy to part the interface into two relaxed slabs, with the film still strained.", "shortest_distance_across_A": "The shortest distance between an atom of the substrate and one of the film.", "interface_dipole_eV": "How far joining raises the film's levels against the substrate's, from where a common vacuum level puts them."}, "search": ["the learned potential PET-MAD, with D3's dispersion, relaxed 32 placings, and has a work of separation of 0.48 J/m² for this one", "YF₃ ends, before relaxing and in one cell of its face, in F, F₃ at 0.5 Å, YF₂ at 1.1 Å, Y at 1.4 Å (the cut goes through a plane of F₂, and leaves it partly filled, with F)", "InSb ends, before relaxing and in one cell of its face, in InSb, InSb at 2.3 Å"], "other_endings": [], "bonding": "shortest distance across 2.42 Å (In–F, the film's atom first); contacts within 1.17 times their covalent radii and 0.7 Å of both atoms' shortest: Sb–Y 5.0 per nm² at 3.30–3.54 Å", "structure": {"cell_A": [[7.708, 0.0, 0.0], [2.443, 7.719, 0.0], [0.0, 0.0, 56.0]], "symbols": "F F F F Y F F Y Y F F Y F F F F F F F F Y F F Y Y F F Y F F F F F F F F Y F F Y Y F F Y F F F F F F F F Y F F Y Y F F Y F F F F F F F F Y F F Y Y F F Y F F F F F F F F Y F F Y Y F F Y F F F F In Sb In Sb In Sb In Sb In Sb In Sb In Sb In Sb In Sb In Sb In Sb In Sb In Sb In Sb In Sb In Sb In Sb In Sb In Sb In Sb", "substrate_atoms": 96, "positions_from_the_learned_potential_A": [[3.55, 3.01, 7.06], [8.06, 5.27, 7.32], [5.99, 7.61, 7.63], [1.35, 1.55, 7.65], [1.57, 3.66, 8.1], [9.6, 7.42, 8.22], [3.41, 5.2, 8.12], [4.97, 3.54, 8.59], [4.04, 7.31, 8.74], [5.76, 5.55, 8.95], [7.2, 3.18, 8.88], [7.6, 6.91, 8.97], [5.39, 1.49, 9.33], [3.03, 2.95, 9.67], [8.95, 5.17, 9.74], [3.29, 0.2, 10.17], [0.93, 1.13, 10.25], [5.36, 3.68, 10.75], [3.67, 6.12, 10.77], [8.9, 7.48, 10.89], [6.76, 1.97, 11.24], [7.04, 5.76, 11.41], [8.6, 3.32, 11.44], [2.61, 1.8, 11.66], [9.2, 5.49, 11.98], [3.21, 3.95, 12.16], [4.8, 1.48, 12.27], [5.08, 5.28, 12.39], [5.33, 7.52, 12.71], [0.53, 1.19, 12.82], [6.51, 3.55, 12.93], [3.23, 6.2, 13.37], [8.61, 7.13, 13.46], [2.89, 2.06, 13.9], [8.87, 4.43, 14.01], [6.51, 5.81, 14.12], [4.32, 0.35, 14.43], [4.6, 4.14, 14.55], [6.17, 1.67, 14.65], [0.16, 0.14, 14.82], [6.79, 3.81, 15.18], [0.78, 2.27, 15.36], [4.8, 7.52, 15.46], [2.63, 3.6, 15.58], [2.89, 5.85, 15.89], [8.23, 7.24, 16.0], [4.06, 1.88, 16.1], [8.49, 4.54, 16.54], [6.17, 5.46, 16.64], [0.45, 0.4, 17.08], [6.43, 2.76, 17.18], [4.06, 4.14, 17.29], [4.32, 6.4, 17.6], [2.16, 2.48, 17.72], [3.72, 0.01, 17.82], [7.87, 6.19, 18.0], [4.35, 2.14, 18.36], [6.05, 0.61, 18.53], [2.35, 5.86, 18.64], [7.9, 1.93, 18.76], [8.15, 4.19, 19.07], [5.79, 5.57, 19.18], [1.62, 0.22, 19.28], [6.05, 2.87, 19.72], [3.72, 3.8, 19.81], [8.15, 6.45, 20.25], [3.98, 1.09, 20.36], [1.62, 2.48, 20.46], [1.88, 4.73, 20.78], [7.42, 0.79, 20.93], [3.74, 6.05, 21.03], [5.45, 4.52, 21.16], [1.9, 0.5, 21.52], [6.04, 6.67, 21.73], [7.63, 4.23, 21.82], [5.45, 0.28, 21.93], [5.75, 2.51, 22.24], [3.3, 3.9, 22.4], [9.33, 6.28, 22.5], [3.58, 1.17, 22.91], [1.23, 2.15, 22.97], [5.74, 4.82, 23.42], [3.92, 7.16, 23.58], [6.81, 0.79, 23.8], [7.07, 3.06, 24.06], [7.44, 6.81, 24.14], [8.9, 4.48, 24.39], [2.92, 2.79, 24.41], [9.68, 6.54, 24.7], [3.6, 4.97, 24.92], [5.05, 2.6, 24.85], [5.46, 6.33, 25.02], [3.09, 0.79, 25.42], [0.81, 2.22, 25.45], [6.57, 4.53, 25.89], [3.63, 7.03, 26.3], [6.58, 0.71, 48.14], [3.74, 7.26, 48.94], [7.38, 4.25, 46.41], [7.37, 7.11, 46.32], [6.18, 0.44, 44.02], [3.54, 7.15, 44.02], [7.41, 4.3, 41.69], [7.39, 7.15, 41.69], [6.18, 0.44, 39.36], [3.54, 7.15, 39.36], [7.41, 4.3, 37.03], [7.39, 7.15, 37.03], [6.18, 0.44, 34.7], [3.54, 7.15, 34.7], [7.41, 4.3, 32.37], [7.39, 7.15, 32.37], [6.2, 0.4, 30.02], [3.56, 7.12, 30.07], [7.61, 4.51, 28.03], [7.61, 7.27, 27.55], [3.94, 4.57, 48.14], [6.37, 3.4, 48.94], [2.3, 0.39, 46.41], [2.3, 3.25, 46.32], [3.55, 4.3, 44.02], [6.17, 3.3, 44.02], [2.33, 0.44, 41.69], [2.31, 3.3, 41.69], [3.55, 4.3, 39.36], [6.17, 3.3, 39.36], [2.33, 0.44, 37.03], [2.31, 3.3, 37.03], [3.55, 4.3, 34.7], [6.17, 3.3, 34.7], [2.33, 0.44, 32.37], [2.31, 3.3, 32.37], [3.54, 4.28, 30.03], [6.15, 3.26, 30.08], [2.47, 0.63, 27.88], [2.43, 3.41, 27.64]], "relaxed_positions_A": [[3.55, 3.01, 7.06], [8.06, 5.27, 7.32], [5.99, 7.61, 7.63], [1.35, 1.55, 7.65], [1.57, 3.66, 8.1], [9.6, 7.42, 8.22], [3.41, 5.2, 8.12], [4.97, 3.54, 8.59], [4.04, 7.31, 8.74], [5.76, 5.55, 8.95], [7.2, 3.18, 8.88], [7.6, 6.91, 8.97], [5.39, 1.49, 9.33], [3.03, 2.95, 9.67], [8.95, 5.17, 9.74], [3.29, 0.2, 10.17], [0.93, 1.13, 10.25], [5.36, 3.68, 10.75], [3.67, 6.12, 10.77], [8.9, 7.48, 10.89], [6.76, 1.97, 11.24], [7.04, 5.76, 11.41], [8.6, 3.32, 11.44], [2.61, 1.8, 11.66], [9.2, 5.49, 11.98], [3.21, 3.95, 12.16], [4.8, 1.48, 12.27], [5.08, 5.28, 12.39], [5.33, 7.52, 12.71], [0.53, 1.19, 12.82], [6.51, 3.55, 12.93], [3.23, 6.2, 13.37], [8.61, 7.13, 13.46], [2.89, 2.06, 13.9], [8.87, 4.43, 14.01], [6.51, 5.81, 14.12], [4.32, 0.35, 14.43], [4.6, 4.14, 14.55], [6.17, 1.67, 14.65], [0.16, 0.14, 14.82], [6.79, 3.81, 15.18], [0.78, 2.27, 15.36], [4.8, 7.52, 15.46], [2.63, 3.6, 15.58], [2.89, 5.85, 15.89], [8.23, 7.24, 16.0], [4.06, 1.88, 16.1], [8.49, 4.54, 16.54], [6.17, 5.46, 16.64], [0.45, 0.4, 17.08], [6.43, 2.76, 17.18], [4.06, 4.14, 17.29], [4.32, 6.4, 17.6], [2.16, 2.48, 17.72], [3.72, 0.01, 17.82], [7.87, 6.19, 18.0], [4.35, 2.14, 18.36], [6.05, 0.61, 18.53], [2.35, 5.86, 18.64], [7.9, 1.93, 18.76], [8.15, 4.19, 19.07], [5.79, 5.57, 19.18], [1.62, 0.22, 19.28], [6.05, 2.87, 19.72], [3.72, 3.8, 19.81], [8.15, 6.45, 20.25], [3.98, 1.09, 20.36], [1.62, 2.47, 20.45], [1.87, 4.73, 20.79], [7.42, 0.79, 20.92], [3.72, 6.05, 21.03], [5.43, 4.51, 21.18], [1.9, 0.49, 21.52], [6.03, 6.67, 21.72], [7.62, 4.23, 21.8], [5.44, 0.27, 21.95], [5.74, 2.5, 22.23], [3.29, 3.89, 22.38], [9.33, 6.28, 22.49], [3.57, 1.17, 22.9], [1.22, 2.16, 22.95], [5.73, 4.82, 23.41], [3.92, 7.16, 23.56], [6.8, 0.79, 23.79], [7.06, 3.06, 24.06], [7.43, 6.81, 24.11], [8.89, 4.48, 24.37], [2.89, 2.78, 24.41], [9.67, 6.53, 24.71], [3.6, 4.96, 24.85], [5.04, 2.6, 24.83], [5.44, 6.32, 25.02], [3.06, 0.78, 25.4], [0.79, 2.22, 25.43], [6.58, 4.54, 25.86], [3.61, 7.0, 26.27], [6.61, 0.7, 48.13], [3.77, 7.25, 48.93], [7.41, 4.24, 46.4], [7.4, 7.1, 46.31], [6.22, 0.44, 44.01], [3.57, 7.15, 44.01], [7.44, 4.3, 41.68], [7.42, 7.15, 41.68], [6.22, 0.44, 39.35], [3.57, 7.15, 39.35], [7.44, 4.3, 37.02], [7.42, 7.15, 37.02], [6.22, 0.44, 34.69], [3.57, 7.15, 34.69], [7.44, 4.3, 32.36], [7.42, 7.15, 32.36], [6.23, 0.4, 30.02], [3.59, 7.11, 30.05], [7.67, 4.5, 28.03], [7.66, 7.27, 27.53], [3.98, 4.56, 48.13], [6.4, 3.39, 48.93], [2.33, 0.38, 46.4], [2.33, 3.24, 46.31], [3.59, 4.3, 44.01], [6.2, 3.29, 44.01], [2.36, 0.44, 41.68], [2.35, 3.29, 41.68], [3.59, 4.3, 39.35], [6.2, 3.29, 39.35], [2.36, 0.44, 37.02], [2.35, 3.29, 37.02], [3.59, 4.3, 34.69], [6.2, 3.29, 34.69], [2.36, 0.44, 32.36], [2.35, 3.29, 32.36], [3.57, 4.27, 30.04], [6.18, 3.25, 30.05], [2.55, 0.63, 27.93], [2.51, 3.42, 27.62]], "largest_force_eV_per_A": 0.052}, "notes_on_the_results": {"warnings": ["YF₃'s bare levels, and so the dipole, are those of its partly filled plane, and may be far from a real surface's. So may the line-up, where the crystals hardly bond.", "r²SCAN inverts InSb's bands, at least with spin–orbit coupling, so its shifts are those of its p and s levels at Γ, which were told apart once beforehand. Its edges are less sure for that."]}, "run_times": ["structure search with the learned potential PET-MAD and D3 (136 atoms): 309 s on 16 vCPUs (AMD EPYC).", "r²SCAN+rVV10 potentials and edges of a bulk crystal in our DFT code, 2 runs (2 to 16 atoms): 5 s each on 16 vCPUs (AMD EPYC).", "HSE06 band edges of a bulk crystal in our DFT code, 2 runs (2 to 16 atoms): 6 to 9 s each on 16 vCPUs (AMD EPYC, Intel Xeon).", "r²SCAN+rVV10 relaxation of a slab in our DFT code, 3 runs (40 to 136 atoms): 36 to 196 s each on 16 vCPUs (AMD EPYC, Intel Xeon).", "r²SCAN+rVV10 single point of a slab in our DFT code, 3 runs (40 to 136 atoms): 48 to 198 s each on 16 vCPUs (AMD EPYC, Intel Xeon)."]}